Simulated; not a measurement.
{"property": "nucleation of a metal on a surface: a small cluster", "metal": "Ti", "atoms": 2, "substrate": "hydroxylated monoclinic HfO₂(-111), with 2.3 terminal OH and 2.3 bridging OH per nm²", "series": ["Ti clusters on hydroxylated monoclinic HfO₂(-111), with 2.3 terminal OH and 2.3 bridging OH per nm², by the number of atoms", "Clusters of 2 atoms on hydroxylated monoclinic HfO₂(-111), with 2.3 terminal OH and 2.3 bridging OH per nm², by the metal", "Clusters of 2 Ti atoms, by the substrate"], "slab": "The slab was cut from the bulk crystal, with 3 trilayers, of which the lowest is held. Water was split on it, at places that were sought with the learned potential PET-MAD and ranked in r²SCAN+rVV10. Its back has the same ending, which is held too. Its cell has 126 atoms. A terminal OH can lean over to bridge two Hf at almost no change of energy, so an adsorbate can move it. On the like face of ZrO₂ every OH is bridging.", "method": "Plane-wave PAW DFT, with a dipole correction, a 2×2 k-mesh and 0.03 eV of Gaussian smearing, from which the energies are extrapolated to none. r²SCAN+rVV10 (cutoff 570 eV) chose the structures. PBEsol (510 eV) and rev-vdW-DF2 (510 eV) relaxed those again wherever they give a value, with no wider search. All are on r²SCAN+rVV10's lattice. HSE06+D3(BJ) (510 eV) gives single points on r²SCAN+rVV10's structures. In the DFT code each final energy had a search for lower electronic states with collinear spins, which doesn't try every magnetic order. There is no spin–orbit, zero-point or thermal term, and no vibrations were calculated. The free atom is in each method's lowest state, which needn't be the real atom's.", "search": "The learned potentials PET-MAD-S v1.6.0 and PET-OMat-S v1.0.0 (with D3) and a third one relaxed 430 random, grown and altered starts, and any that split or came within 4.3 Å of its periodic image was dropped. r²SCAN+rVV10 at 450 eV on a 1×1 k-mesh shifted off Γ began to relax 8 of their low structures, and went on with 4, of which 1 had the full settings. A potential also chose some of the relaxations' steps, but every structure here ends on DFT's own forces (at most 0.06 eV/Å, or 0.08 in the other relaxed methods).", "definitions": "On the learned potentials most of this metal's clusters break bonds of this surface, so flat and heaped ones aren't compared. The energies are of the lowest structure that was met by relaxing clusters onto the surface, and include any reaction, so the binding against free atoms is only a lower bound. A positive binding is a gain.", "known_errors": "This method missed our own marks against measurements. In r²SCAN+rVV10, dimers' binding on metals had a median error of 47% (0.09 eV; always guessing the measured median gives 34%), too strong in 6 of 14, with the right sign in 10 of 11 changes over 0.1 eV. Lone atoms' binding, nearly all on metals, had a median error of 26% (0.53 eV; always guessing the measured median gives 15%), too strong in 21 of 26, with the right sign in 48 of 62 changes over 0.1 eV. Whether the flat cluster of six is the lower gave the observed wetting in 50 of 59 pairs, and wrongly said 'wets' in 9 and 'does not wet' in 0, while guessing that metals alone are wetted gets 50. No nitride, silica or passivated face was among these. A search of twice the effort from another seed, on 5 random pairs of this sort, ended over 0.1 eV lower for 3 of 10 structures and as much higher for 1 (by at most 0.6 eV, or 4% of that one's binding against free atoms).", "doubts": ["Some of these results are doubtful; see the notes after them."], "energies_eV": {"energy per atom over the bulk metal": {"r²SCAN+rVV10": 1.74, "PBEsol": 1.87, "rev-vdW-DF2": 1.82}, "binding per atom, against free atoms": {"r²SCAN+rVV10": 3.14, "PBEsol": 3.95, "rev-vdW-DF2": 3.56, "HSE06+D3(BJ)": 2.98}}, "structures_in_r²SCAN+rVV10": {"surface_cell_ang": [[11.87, 0.0], [-4.94, 11.03]], "lowest": {"shape": "a line", "distances_between_neighbours_ang": [2.57], "each_atom's_nearest_in_the_slab_ang": ["O 1.86, O 2.05", "O 2.10, O 2.11, O 2.14"], "heights_over_the_clean_slab's_highest_atom_but_H_ang": [0.36, 0.07], "slab_bonds_parted": {"Hf–O": 1}, "largest_move_of_a_slab_atom_but_H_ang": 1.85, "bader_charge_e": 1.32, "atoms'_Hirshfeld_moments_muB": [0.4, 1.6], "moment_of_the_cell_muB": 2.0, "highest_filled_and_lowest_empty_level_on_the_mesh_from_the_vacuum_eV": [-2.99, -2.07], "binding_within_the_cluster_lifted_off_and_frozen_eV": 1.42, "binding_of_that_frozen_cluster_to_the_slab_eV": 4.85, "distance_to_its_periodic_image_ang": 9.4, "atoms_from_its_middle_ang": ["Ti -1.24 0.29 0.14", "Ti 1.24 -0.29 -0.14"], "nearest_slab_atoms_ang": ["O -1.65 1.96 -0.56", "O -3.27 -0.02 -0.01", "O 2.46 -2.00 -0.13", "O 1.45 -0.84 -2.17", "O 1.80 1.65 -0.87", "H -3.81 0.50 0.60", "H 3.12 -2.34 0.48", "Hf -3.01 0.93 -2.06", "Hf -0.62 -1.58 -2.00", "H 2.31 2.42 -0.44", "Hf 2.75 0.73 -2.58", "Hf -0.08 2.49 -1.78", "H -4.11 -1.37 -0.40"]}}, "states_in_HSE06+D3(BJ)": {"lowest": {"moment_of_the_cell_muB": 2.0, "highest_filled_and_lowest_empty_level_on_the_mesh_from_the_vacuum_eV": [-3.23, -1.64]}, "clean slab": {"band_edges_from_the_vacuum_on_a_2x2_mesh_through_Gamma_eV": [-7.74, -1.76]}}, "lone_adatom": {"in_r²SCAN+rVV10": {"each_atom's_nearest_in_the_slab_ang": ["O 2.12, O 2.15, O 2.20"], "heights_over_the_clean_slab's_highest_atom_but_H_ang": [0.08], "largest_move_of_a_slab_atom_but_H_ang": 1.54, "bader_charge_e": 0.92, "atoms'_Hirshfeld_moments_muB": [2.5], "moment_of_the_cell_muB": 4.0, "highest_filled_and_lowest_empty_level_on_the_mesh_from_the_vacuum_eV": [-3.01, -2.3]}}, "free_atom's_unpaired_electrons": {"r²SCAN+rVV10": 4.0, "PBEsol": 4.0, "rev-vdW-DF2": 3.5, "HSE06+D3(BJ)": 2.0}, "bulk_metal_cohesive_energy_eV": {"r²SCAN+rVV10": 4.88, "PBEsol": 5.82, "rev-vdW-DF2": 5.38}, "clean_slab_in_r²SCAN+rVV10": {"band_edges_from_the_vacuum_on_a_2x2_mesh_through_Gamma_eV": [-7.01, -2.15]}, "notes_on_the_results": {"doubts": ["Under the lone adatom, a slab atom over 4.5 Å away moved by 1.7 Å, so its energy may include a change of the surface itself.", "Where a surface reacts, a wider search often finds a lower lone adatom, and this one has had none. So no binding of a lone adatom, or against one, is given.", "On the learned potentials, bonds of the slab parted under 55% of the clusters of four that were let down on it. Such structures are many, so a lower one may well have been missed, for the lone adatom too."]}, "run_times": ["relaxations with a learned potential, and not DFT, 3 runs (127 to 128 atoms): 10 to 18 s each on one shared H100.", "search for a cluster's structures on the learned potential PET-MAD-S v1.6.0, 2 runs (127 to 128 atoms): 1,305 to 2,041 s each on 8 vCPUs (AMD EPYC).", "search for a cluster's structures on the learned potential PET-OMat-S v1.0.0, 2 runs (127 to 128 atoms): 632 to 1,274 s each on 8 vCPUs (AMD EPYC).", "r²SCAN+rVV10 points of a first look at a cluster, in the DFT code, 12 runs (127 to 128 atoms): 361 to 1,078 s each on 8 vCPUs (AMD EPYC, AMD EPYC 9755, Intel Xeon).", "r²SCAN+rVV10 points of a first look at a cluster (first steps chosen on PET-MAD-S v1.6.0, corrected to them), in the DFT code, 2 runs (127 to 128 atoms): 862 to 1,261 s each on 8 vCPUs (AMD EPYC 9755, Intel Xeon).", "r²SCAN+rVV10 points of a first look at a cluster (first steps chosen on PET-OMat-S v1.0.0, corrected to them), in the DFT code, 2 runs (127 to 128 atoms): 933 to 1,317 s each on 8 vCPUs (AMD EPYC 9755, Intel Xeon).", "r²SCAN+rVV10 points that relax a cluster, in the DFT code, 5 runs (127 to 128 atoms): 576 to 2,758 s each on 8 vCPUs (Intel Xeon).", "r²SCAN+rVV10 points that relax a cluster (first steps chosen on PET-MAD-S v1.6.0, corrected to them), in the DFT code (128 atoms): 1,460 s on 8 vCPUs (AMD EPYC).", "r²SCAN+rVV10 points that relax a cluster (first steps chosen on PET-OMat-S v1.0.0, corrected to them), in the DFT code, 2 runs (127 to 128 atoms): 651 to 1,272 s each on 8 vCPUs (AMD EPYC, Intel Xeon).", "r²SCAN+rVV10 points that relax a cluster, with the search for lower states, in the DFT code, 2 runs (127 to 128 atoms): 2,538 to 2,656 s each on 16 vCPUs (AMD EPYC).", "PBEsol points that relax a cluster, with the search for lower states, in the DFT code (128 atoms): 1,446 s on 16 vCPUs (AMD EPYC).", "rev-vdW-DF2 points that relax a cluster, with the search for lower states, in the DFT code (128 atoms): 871 s on 16 vCPUs (AMD EPYC).", "HSE06+D3(BJ) single point, with no result as it ran out of memory, 2 runs: 5,131 to 7,333 s each on 32 vCPUs (AMD EPYC 9755).", "HSE06+D3(BJ) single point of a cluster on its slab, with the search for lower states, in the DFT code, 2 runs (127 to 128 atoms): 175 to 221 s each on one H100.", "r²SCAN+rVV10 single points of a cluster lifted off its slab, with the search for lower states, in the DFT code (2 atoms): 87 s on 8 vCPUs (AMD EPYC).", "r²SCAN+rVV10 relaxation of a clean slab (126 atoms): 1,119 s on 16 vCPUs (Intel Xeon).", "test of whether clusters break a slab's bonds, on the learned potential PET-MAD-S v1.6.0 (130 atoms): 393 s on 4 vCPUs (AMD EPYC).", "test of whether clusters break a slab's bonds, on the learned potential PET-OMat-S v1.0.0 (130 atoms): 290 s on 4 vCPUs (Intel Xeon).", "drawing of a cluster's random starts, 5 runs (127 to 129 atoms): 3 s each on 4 vCPUs (AMD EPYC).", "r²SCAN+rVV10 points that relax a cluster, with the search for lower states (first steps chosen on PET-OMat-S v1.0.0, corrected to them), in the DFT code (127 atoms): 1,785 s on 16 vCPUs (AMD EPYC).", "PBEsol relaxation of a clean slab, 2 runs (126 atoms): 166 to 484 s each on 16 vCPUs (Intel Xeon).", "PBEsol points that relax a cluster, with the search for lower states (first steps chosen on PET-OMat-S v1.0.0, corrected to them), in the DFT code (127 atoms): 2,552 s on 16 vCPUs (Intel Xeon).", "rev-vdW-DF2 relaxation of a clean slab, 2 runs (126 atoms): 266 to 363 s each on 16 vCPUs (Intel Xeon).", "rev-vdW-DF2 points that relax a cluster, with the search for lower states (first steps chosen on PET-OMat-S v1.0.0, corrected to them), in the DFT code (127 atoms): 666 s on 16 vCPUs (AMD EPYC).", "r²SCAN+rVV10 single point of a clean slab, with the search for lower states, in the DFT code (126 atoms): 700 s on 16 vCPUs (Intel Xeon).", "r²SCAN+rVV10 states of a free atom in the DFT code (1 atoms): 54 s on 8 vCPUs (AMD EPYC).", "r²SCAN+rVV10 relaxation of a bulk metal in the DFT code (2 atoms): 18 s on 8 vCPUs (AMD EPYC).", "r²SCAN+rVV10 single point of a clean slab, for its band edges, in the DFT code (126 atoms): 10 s on one H200.", "PBEsol single point of a clean slab, with the search for lower states, in the DFT code (126 atoms): 386 s on 16 vCPUs (Intel Xeon).", "PBEsol states of a free atom in the DFT code (1 atoms): 69 s on 8 vCPUs (AMD EPYC).", "PBEsol relaxation of a bulk metal in the DFT code (2 atoms): 9 s on 8 vCPUs (AMD EPYC).", "rev-vdW-DF2 single point of a clean slab, with the search for lower states, in the DFT code (126 atoms): 333 s on 16 vCPUs (Intel Xeon).", "rev-vdW-DF2 states of a free atom in the DFT code (1 atoms): 124 s on 8 vCPUs (AMD EPYC).", "rev-vdW-DF2 relaxation of a bulk metal in the DFT code (2 atoms): 12 s on 8 vCPUs (AMD EPYC).", "HSE06+D3(BJ) single point of a clean slab, with the search for lower states, in the DFT code (126 atoms): 95 s on one H200.", "HSE06+D3(BJ) states of a free atom in the DFT code (1 atoms): 41 s on 8 vCPUs (AMD EPYC).", "HSE06+D3(BJ) single point of a clean slab, for its band edges, in the DFT code (126 atoms): 20 s on one H200."]}